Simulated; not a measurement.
{"material": "amorphous As₄₁Ga₉Si₈Te₄₂", "family": "chalcogenide glasses", "design": {"Ge": 0, "As": 41, "Sb": 0, "Si": 8, "Ga": 9, "chalcogens": {"Te": 100}}, "nominal_atomic_percent": {"As": 41, "Ga": 9, "Si": 8, "Te": 42.0}, "method": "One small cell of this glass, which a learned potential quenched from the melt. r²SCAN-D3 in the DFT code relaxed the atoms without spin, in a cell whose volume the potential had set, and HSE06 was run on the result. A gap lies between a cell's highest filled and lowest empty levels at Γ. The gap without tail states leaves about four orbitals per hundred atoms out of each band. The formation energy is from the elements' crystals, with no correction. The quench is many orders of magnitude faster than any real melt's, and the glass has no hydrogen or pores, so a deposited film may be denser or lighter. This composition may crystallise or unmix when it is really melted. In tests r²SCAN-D3 lowered the potential's resting cells by 20 to 75 meV/atom, so the potential's structures are approximate.", "check_against_measurements": "None of these values has been checked against measurements.", "atoms_in_the_cell": {"As": 33, "Ga": 7, "Si": 7, "Te": 34}, "shows_crystalline_order": false, "formation_energy_ev_per_atom": 0.008, "r2scan_gap_ev": 0.55, "r2scan_gap_without_tail_states_ev": 1.086, "hse06_gap_ev": 0.882, "hse06_gap_without_tail_states_ev": 1.448, "relaxation": {"converged": true, "steps": 19, "energy_change_ev": -1.821, "largest_force_left_ev_per_angstrom": 0.033}, "structure_from_the_learned_potential": {"cubic_cell_side_angstrom": 13.617, "positions_angstrom": {"As": [[4.04, 3.056, 8.652], [10.148, 3.992, 2.452], [9.136, 5.51, 4.616], [10.076, 6.292, 7.656], [0.697, 1.498, 8.231], [0.687, 4.738, 7.453], [13.578, 4.918, 2.883], [10.745, 7.81, 1.855], [4.366, 0.591, 8.984], [8.972, 6.103, 2.226], [10.583, 7.776, 12.948], [8.188, 9.063, 6.196], [13.108, 11.864, 7.591], [13.547, 3.548, 9.499], [7.887, 1.851, 4.751], [8.299, 9.613, 3.756], [0.988, 8.376, 2.367], [8.573, 2.221, 10.723], [1.759, 12.909, 1.382], [13.393, 9.396, 7.237], [6.53, 5.939, 7.713], [6.457, 13.005, 2.001], [4.529, 10.296, 9.703], [3.972, 13.218, 6.722], [11.32, 6.479, 5.488], [6.226, 3.425, 7.506], [12.814, 6.6, 12.809], [2.063, 0.431, 9.964], [5.845, 9.941, 6.372], [6.889, 10.981, 9.434], [6.295, 12.4, 6.405], [2.294, 2.86, 6.886], [1.3, 11.776, 9.333]], "Ga": [[10.225, 12.417, 10.613], [7.292, 0.731, 12.221], [0.709, 3.054, 13.179], [5.023, 1.399, 1.473], [4.575, 9.624, 0.547], [3.986, 7.829, 9.681], [1.754, 9.314, 12.385]], "Si": [[7.173, 13.216, 4.256], [7.359, 6.864, 5.616], [7.118, 7.531, 11.827], [12.921, 6.833, 1.572], [8.178, 2.672, 2.497], [3.133, 11.274, 7.886], [5.909, 9.605, 4.036]], "Te": [[8.961, 5.816, 12.27], [5.02, 6.219, 11.46], [2.8, 7.576, 0.556], [2.794, 1.179, 2.892], [11.688, 9.152, 5.233], [6.128, 3.785, 1.599], [4.134, 10.899, 2.825], [5.45, 2.769, 5.116], [3.656, 11.189, 12.159], [8.657, 0.621, 1.013], [9.926, 12.657, 8.01], [11.985, 10.489, 10.809], [7.882, 11.773, 11.814], [2.208, 9.588, 6.189], [10.291, 3.656, 7.749], [1.334, 6.644, 4.325], [11.931, 4.171, 13.056], [4.048, 6.556, 7.391], [9.375, 11.959, 4.233], [12.398, 3.532, 5.985], [12.054, 6.786, 9.225], [13.138, 10.336, 13.325], [1.434, 8.041, 10.164], [0.549, 13.141, 5.48], [2.089, 4.158, 1.515], [1.949, 4.03, 11.067], [8.008, 8.602, 9.663], [13.524, 11.928, 3.061], [5.517, 7.107, 3.857], [10.91, 1.201, 11.356], [7.844, 0.872, 8.54], [0.167, 0.505, 13.222], [4.767, 1.253, 12.474], [7.053, 8.809, 0.383]]}}, "structure_relaxed_by_dft": {"cubic_cell_side_angstrom": 13.617, "positions_angstrom": {"As": [[3.947, 3.081, 8.534], [10.428, 3.942, 2.379], [9.183, 5.579, 4.789], [10.136, 6.061, 7.909], [0.564, 1.394, 7.833], [0.718, 4.781, 7.354], [0.119, 4.796, 2.966], [10.892, 7.786, 2.188], [4.317, 0.655, 8.858], [9.161, 6.069, 2.368], [10.67, 7.857, 13.243], [8.026, 8.979, 6.267], [13.1, 11.657, 7.979], [13.11, 4.067, 9.441], [8.09, 1.774, 4.543], [8.128, 9.418, 3.734], [1.123, 8.378, 2.511], [8.745, 2.3, 10.483], [1.636, 12.901, 1.336], [13.473, 9.246, 7.426], [6.534, 5.779, 7.766], [6.338, 13.049, 1.774], [4.614, 10.248, 9.803], [3.958, 13.122, 6.682], [11.268, 6.569, 5.724], [6.169, 3.344, 7.48], [12.733, 6.459, 13.049], [1.975, 0.55, 9.677], [5.742, 10.06, 6.383], [6.943, 11.06, 9.379], [6.351, 12.476, 6.225], [2.212, 2.893, 6.737], [1.434, 11.769, 9.529]], "Ga": [[10.237, 12.341, 10.615], [7.22, 1.033, 11.952], [0.563, 2.944, 13.072], [5.101, 1.512, 1.219], [4.633, 9.624, 0.592], [4.019, 7.782, 9.814], [1.693, 9.366, 12.381]], "Si": [[7.158, 13.219, 4.03], [7.286, 6.758, 5.702], [7.165, 7.656, 11.963], [13.041, 6.8, 1.779], [8.33, 2.661, 2.257], [3.175, 11.228, 7.994], [5.758, 9.485, 4.083]], "Te": [[8.975, 5.972, 12.377], [5.09, 6.297, 11.658], [2.779, 7.593, 0.539], [2.773, 1.556, 2.658], [11.439, 9.283, 5.77], [6.315, 3.892, 1.492], [4.018, 10.818, 2.863], [5.737, 2.84, 4.971], [3.701, 11.192, 12.192], [8.553, 0.567, 0.786], [10.006, 12.622, 8.043], [11.69, 10.175, 10.722], [7.738, 11.982, 11.698], [2.266, 9.615, 6.248], [10.401, 3.452, 7.601], [1.463, 6.53, 4.379], [11.663, 4.049, 13.478], [4.223, 6.897, 7.394], [9.24, 11.781, 3.931], [12.505, 3.567, 5.818], [12.104, 6.527, 9.574], [13.051, 10.412, 13.208], [1.486, 8.119, 10.163], [0.501, 13.115, 5.997], [2.194, 3.972, 1.357], [1.538, 4.274, 11.059], [7.993, 8.667, 9.743], [13.52, 11.776, 2.727], [5.524, 6.968, 3.86], [10.895, 1.139, 11.418], [7.95, 0.801, 8.392], [0.336, 0.382, 12.921], [4.684, 1.49, 12.273], [7.143, 9.011, 0.49]]}}, "run_times": ["a learned potential's quench at 0.5 K/ps in LAMMPS, 4 melts to a run, 4 runs (400 atoms): 7,656 to 7,746 s each on 4 vCPUs (AMD EPYC).", "a learned potential's quench of 6 small cells in LAMMPS (80 atoms): 247 s on 4 vCPUs (AMD EPYC).", "r²SCAN-D3 relaxation, 6 runs (79 to 81 atoms): 124 to 919 s each on 16 vCPUs (AMD EPYC, Intel Xeon).", "r²SCAN-D3 single point, 6 runs (79 to 81 atoms): 11 to 20 s each on 16 vCPUs (AMD EPYC, Intel Xeon).", "HSE06 single point, 6 runs (79 to 81 atoms): 29 to 77 s each on 16 vCPUs (AMD EPYC, Intel Xeon)."]}